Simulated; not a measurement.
{"series": "Core-level shifts of N in zinc-blende InP", "what_changes": "its site, its partner and the charge", "about": "These values are gathered from the members' own records, and the series may have further members that aren't given here. A pair of members is compared in the methods that have both. The methods disagree on it if two put it in opposite orders, each by more than any stated margin, and it's otherwise too close to tell if one is within that margin. Signs are counted likewise. A percentage is null where the mean size is within the margin. Agreement between methods doesn't show that they're right.", "quantities": [{"quantity": "its N 1s shift, against the line of N_P(0) in the same crystal, in eV", "methods_and_checks": ["Each is a ΔSCF shift in VASP, with a whole core hole, on r²SCAN's structure in a cell of 216 sites, and is positive for a higher binding energy. A small v is a vacancy. This method missed its lab check: r²SCAN's shifts of hosts' atoms were a mean 56% off those measured for the same bonds at surfaces, at interfaces and in films, mostly too large at charged defects and too small at neutral ones, and its shifts of guests were 89% off. That of Si–H in silicon had the wrong sign, and no metal's line was checked. With one k-point, atoms that should be alike beside a deep defect in silicon can differ in their places and shifts, and the most shifted of them is the one given. This host's narrow gap probably gives it the same error."], "members": [{"member": "Cd_In–N_P(-1)", "note": "The N has 3 In at 2.20 to 2.21 Å and 1 Cd at 2.30 Å.", "r²SCAN": -0.55, "HSE06": -0.57, "PBEsol": -0.49}, {"member": "Mg_In–N_P(-1)", "note": "The N has 1 Mg at 2.10 Å and 3 In at 2.23 Å.", "r²SCAN": -0.55, "HSE06": -0.58, "PBEsol": -0.54}, {"member": "N_P–H_i(+1)", "note": "The N has 1 H at 1.03 Å and 3 In at 2.25 Å.", "r²SCAN": 0.93, "HSE06": 0.9, "PBEsol": 0.78}, {"member": "N_P–O_P(+1)", "note": "The N has 4 In at 2.19 to 2.28 Å.", "r²SCAN": 0.35, "HSE06": 0.37, "PBEsol": 0.32}, {"member": "N_P–O_P(-1)", "note": "The N has 4 In at 2.20 to 2.34 Å.", "r²SCAN": -0.73, "HSE06": -0.77, "PBEsol": -0.64}, {"member": "N_P–P_In(0)", "note": "The N has 3 In at 2.12 Å.", "r²SCAN": -1.3, "HSE06": -1.38, "PBEsol": -1.19}, {"member": "N_P–S_P(+1)", "note": "The N has 4 In at 2.22 to 2.27 Å.", "r²SCAN": 0.29, "HSE06": 0.29, "PBEsol": 0.27}, {"member": "N_P–Si_In(+1)", "note": "The N has 1 Si at 1.79 Å and 3 In at 2.39 Å.", "r²SCAN": 0.71, "HSE06": 0.69, "PBEsol": 0.63}, {"member": "N_P–v_In(-3)", "note": "The N has 3 In at 2.12 Å.", "r²SCAN": -1.79, "HSE06": -1.87, "PBEsol": -1.69}, {"member": "N_P–v_P(+1)", "note": "The N has 4 In at 2.18 to 2.28 Å.", "r²SCAN": 0.36, "HSE06": 0.38, "PBEsol": 0.33}, {"member": "N_P–v_P(+3)", "note": "The N has 4 In at 2.16 to 2.29 Å.", "r²SCAN": 0.78, "HSE06": 0.81, "PBEsol": 0.73}, {"member": "N_P–v_P(-1)", "note": "The N has 4 In at 2.22 to 2.28 Å.", "r²SCAN": -0.5, "HSE06": -0.51, "PBEsol": -0.48}], "agreement": {"margin": 0.1, "all methods": {"on_each_member's_sign": {"agree": 12, "disagree": 0}, "on_each_pair's_order": {"agree": 57, "disagree": 0, "too_close_to_tell": 9}}, "HSE06 against r²SCAN": {"on_each_member's_sign": {"agree": 12, "disagree": 0}, "on_each_pair's_order": {"agree": 58, "disagree": 0, "too_close_to_tell": 8}, "mean_difference": -0.02, "mean_absolute_difference_as_percent_of_the_mean_size": 4.3, "mean_absolute_difference_in_changes_between_members_as_percent_of_their_mean_size": 4.1}, "PBEsol against r²SCAN": {"on_each_member's_sign": {"agree": 12, "disagree": 0}, "on_each_pair's_order": {"agree": 57, "disagree": 0, "too_close_to_tell": 9}, "mean_difference": 0.0025, "mean_absolute_difference_as_percent_of_the_mean_size": 8.5, "mean_absolute_difference_in_changes_between_members_as_percent_of_their_mean_size": 9.1}}}]}